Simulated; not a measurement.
{"material": "R-3 Mo₃Te₄(10-11) on F-43m BAs(110)", "family": "metals on semiconductors and insulators", "design": {"substrate": "BAs", "film": "Mo3Te4", "fit": 1}, "method": "One abrupt interface between two stoichiometric slabs in vacuum, at 0 K, with the film strained to the substrate. Indices are on the axes of each space group's standard setting. Each crystal was relaxed beforehand in r²SCAN+rVV10 in VASP. The learned potential PET-MAD ranked its faces and endings, and with D3 chose the arrangement, and but for magnetic metals and some other magnets set the film's thinning and inner displacements and each slab's far face, which DFT holds as they are. r²SCAN+rVV10 in our DFT code (PAW, 480 eV, dipole correction) relaxed up to 6 Å on each side of the interface, and the same atoms of each slab alone, for up to three pairs of endings. The values are those of the pair with the highest work of separation less the cost of its two cuts, which is the potential's less what the bare slabs gain in DFT. Band edges are those of the unstrained bulk crystals in HSE06, plus any spin–orbit shift from r²SCAN in VASP, lined up by the atoms' potentials in each slab's middle, and followed to the interface along any field there.", "check_against_measurements": {"summary": "The barriers were compared with published measurements on 249 pairs, whatever face was measured and with a pair's two barriers related by its measured gap, and were 0.45 eV off for electrons and 0.53 for holes (root mean square), with the largest misses on wide gaps. Their differences between two substrates under one metal beat predicting none, though for electrons only narrowly without the gaps of over 5 eV, but those between two metals on one substrate didn't: they were 0.44 eV off against 0.38, though 70% of those measured at 0.2 eV or more had the right sign. The works were compared with those of 62 pairs, mostly from liquid drops on ceramics or glass and then raised by 28% (the median by which the solid metals' calculated surface energies exceed their liquids' measured surface tensions), and were 0.76 J/m² too high on average, most of all on nitrides, SiC and diamond, and their differences were worse than predicting none (1.04 against 0.54 J/m²). The dipole is unchecked. Where two metals' barriers were calculated to differ by 0.65 eV or more, the measured difference was typically a third of that, so a ranking of metals is the calculation's, and may not hold in real contacts. The 25 electron barriers that were calculated at 0.6 eV or less, with 1.5 eV or more for holes, were 0.5 eV too low on average. About a fifth of the library was added after this comparison: most of its magnets, ordered alloys and semimetals, every crystal of over 24 atoms, and those with Pr, Nd or a noble gas. Eleven electron barriers with those metals, seven of them Cr's, were then 0.77 eV off, or 0.43 without Cr on BN, which was 2.2 eV too low. Three more were stopped unfinished.", "properties": {"electron barrier": {"bar": "missed, with an error in a change of substrate of 0.63 eV, against a bar of 0.40 and 1.31 for predicting no change", "least_change_taken_as_resolved": "0.65 eV"}, "hole barrier": {"bar": "missed, with an error in a change of substrate of 0.80 eV, against a bar of 0.40 and 1.71 for predicting no change", "least_change_taken_as_resolved": "0.8 eV"}}, "failed": {"a barrier's change between two metals on one substrate": "an error of 0.44 eV, against a bar of 0.40 and 0.38 for predicting no change", "work of separation": "an error in a change of 1.04 J/m², against a bar of 0.45 and 0.54 for predicting no change"}}, "known_limit": "Against measurements of liquid metals on crystals with a gap, this method's works of separation did worse than predicting no change. They are those of ideal, clean faces, and can be many times the measured ones, above all on diamond, SiC and nitrides. Our DFT code often warns that a k-mesh, which is shifted off Γ, lacks the crystal's symmetry. For 107 bulk crystals with that warning, the HSE06 gaps were within 0.1 eV of VASP's. Its effect on the slabs is untested.", "warnings": ["Nothing tests how far the two crystals would react in time, or whether this interface could be grown. Other faces, endings or oxygen contents can give very different values."], "caution": "Some of these results are doubtful; see the notes after them.", "substrate": {"formula": "BAs", "space_group": "F-43m", "lattice_lengths_A": [4.78, 4.78, 4.78], "face": "(110)", "cells_in_the_ending": 1, "outer_planes_before_relaxing": "BAs, BAs at 1.7 Å", "on_the_relaxed_bare_face": "each element's outermost atom lies at a depth of 0.0 Å for As and 0.5 Å for B", "hse06_gap_eV": 1.75, "r2scan_rvv10_gap_without_spin_orbit_coupling_eV": 1.34, "spin_orbit_coupling_included": true, "bare_ionisation_energy_eV": 5.45, "bare_electron_affinity_eV": 3.69}, "film": {"formula": "Mo3Te4", "space_group": "R-3", "lattice_lengths_A": [10.278, 10.278, 11.773], "face": "(10-11)", "cells_in_the_ending": 1, "outer_planes_before_relaxing": "Te, MoTe at 0.8 Å, Te at 1.0 Å, MoTe at 2.0 Å", "on_the_relaxed_bare_face": "each element's outermost atom lies at a depth of 0.0 Å for Te and 0.9 Å for Mo", "note": "The lattice lengths are the unstrained crystal's, and the bare levels the strained film's.", "bare_work_function_eV": 4.96}, "fit": "2 cells of Mo₃Te₄(10-11) on 6 of BAs(110), with [10-1-2] along [001], in 97.0 Å² and 224 atoms; the film is strained by −1.3% and −2.8% in the plane and +1.0% along its normal", "values": {"electron_barrier_eV": 1.21, "hole_barrier_eV": 0.55, "work_of_separation_J_per_m2": 0.65, "shortest_distance_across_A": 2.39, "interface_dipole_eV": 0.06}, "standard_errors": {}, "definitions": {"electron_barrier_eV": "The substrate's conduction edge less the Fermi level.", "hole_barrier_eV": "The Fermi level less the substrate's valence edge.", "work_of_separation_J_per_m2": "The energy to part the interface into two relaxed slabs, with the film still strained.", "shortest_distance_across_A": "The shortest distance between an atom of the substrate and one of the film.", "interface_dipole_eV": "How far joining raises the film's levels against the substrate's, from where a common vacuum level puts them."}, "search": ["the learned potential PET-MAD, with D3's dispersion, relaxed 32 placings, and has a work of separation of 0.73 J/m² for this one", "BAs ends, before relaxing and in one cell of its face, in BAs, BAs at 1.7 Å", "Mo₃Te₄ ends, before relaxing and in one cell of its face, in Te, MoTe at 0.8 Å, Te at 1.0 Å, MoTe at 2.0 Å"], "other_endings": [], "bonding": "shortest distance across 2.39 Å (Te–B, the film's atom first); contacts within 1.17 times their covalent radii and 0.7 Å of both atoms' shortest: Te–B 3.1 per nm² at 2.39–2.41 Å, Te–As 2.1 per nm² at 2.61–2.85 Å, Mo–As 2.1 per nm² at 2.70–2.91 Å", "structure": {"cell_A": [[0.0, 9.561, 0.0], [-10.141, 0.0, 0.0], [0.0, 0.0, 50.4]], "symbols": "B As B As B As B As B As B As B As B As B As B As B As B As B As B As B As B As B As B As B As B As B As B As B As B As B As B As B As B As B As B As B As B As B As B As B As B As B As B As B As B As B As B As B As B As B As B As B As B As B As B As B As B As B As B As B As B As B As B As B As B As B As B As B As B As B As B As B As B As B As B As B As B As B As B As B As B As B As B As B As B As B As B As B As B As Te Te Mo Te Te Mo Mo Mo Mo Te Te Mo Te Te Te Te Mo Te Te Mo Mo Mo Mo Te Te Mo Te Te Te Te Mo Te Te Mo Mo Mo Mo Te Te Mo Te Te Te Te Mo Te Te Mo Mo Mo Mo Te Te Mo Te Te", "substrate_atoms": 168, "positions_from_the_learned_potential_A": [[-5.07, 2.12, 7.5], [-6.76, 1.12, 6.97], [-6.76, 4.78, 8.8], [-5.07, 3.61, 8.82], [-5.07, 2.38, 10.52], [-6.76, 1.19, 10.5], [-6.76, 0.0, 12.19], [-5.07, 3.59, 12.19], [-5.07, 2.39, 13.88], [-6.76, 1.2, 13.88], [-6.76, 0.0, 15.57], [-5.07, 3.59, 15.57], [-5.07, 2.39, 17.26], [-6.76, 1.2, 17.26], [-6.76, 4.78, 18.95], [-5.07, 3.59, 18.95], [-5.07, 2.39, 20.64], [-6.76, 1.2, 20.64], [-6.76, 0.0, 22.33], [-5.07, 3.59, 22.33], [-5.07, 2.39, 24.02], [-6.76, 1.2, 24.02], [-6.76, 9.54, 25.7], [-5.09, 3.58, 25.71], [-5.08, 2.34, 27.37], [-6.78, 1.16, 27.38], [-6.87, 9.54, 29.05], [-4.95, 3.49, 29.09], [-5.07, 6.9, 7.5], [-6.76, 5.9, 6.97], [-6.76, 9.56, 8.8], [-5.07, 8.39, 8.82], [-5.07, 7.16, 10.52], [-6.76, 5.97, 10.5], [-6.76, 4.78, 12.19], [-5.07, 8.37, 12.19], [-5.07, 7.17, 13.88], [-6.76, 5.98, 13.88], [-6.76, 4.78, 15.57], [-5.07, 8.37, 15.57], [-5.07, 7.17, 17.26], [-6.76, 5.98, 17.26], [-6.76, 9.56, 18.95], [-5.07, 8.37, 18.95], [-5.07, 7.17, 20.64], [-6.76, 5.98, 20.64], [-6.76, 4.78, 22.33], [-5.07, 8.37, 22.33], [-5.07, 7.17, 24.02], [-6.76, 5.98, 24.02], [-6.77, 4.79, 25.73], [-5.07, 8.37, 25.7], [-5.1, 7.21, 27.4], [-6.75, 6.0, 27.44], [-6.6, 4.73, 29.03], [-5.16, 8.35, 29.2], [-1.69, 2.12, 7.5], [-3.38, 1.12, 6.97], [-3.38, 4.78, 8.8], [-1.69, 3.61, 8.82], [-1.69, 2.38, 10.52], [-3.38, 1.19, 10.5], [-3.38, 0.0, 12.19], [-1.69, 3.59, 12.19], [-1.69, 2.39, 13.88], [-3.38, 1.2, 13.88], [-3.38, 0.0, 15.57], [-1.69, 3.59, 15.57], [-1.69, 2.39, 17.26], [-3.38, 1.2, 17.26], [-3.38, 4.78, 18.95], [-1.69, 3.59, 18.95], [-1.69, 2.39, 20.64], [-3.38, 1.2, 20.64], [-3.38, 0.0, 22.33], [-1.69, 3.59, 22.33], [-1.69, 2.39, 24.02], [-3.38, 1.2, 24.02], [-3.37, 9.55, 25.68], [-1.69, 3.58, 25.71], [-1.67, 2.39, 27.4], [-3.38, 1.23, 27.36], [-3.52, 9.35, 28.74], [-1.64, 3.5, 29.21], [-1.69, 6.9, 7.5], [-3.38, 5.9, 6.97], [-3.38, 9.56, 8.8], [-1.69, 8.39, 8.82], [-1.69, 7.16, 10.52], [-3.38, 5.97, 10.5], [-3.38, 4.78, 12.19], [-1.69, 8.37, 12.19], [-1.69, 7.17, 13.88], [-3.38, 5.98, 13.88], [-3.38, 4.78, 15.57], [-1.69, 8.37, 15.57], [-1.69, 7.17, 17.26], [-3.38, 5.98, 17.26], [-3.38, 9.56, 18.95], [-1.69, 8.37, 18.95], [-1.69, 7.17, 20.64], [-3.38, 5.98, 20.64], [-3.38, 4.78, 22.33], [-1.69, 8.37, 22.33], [-1.69, 7.17, 24.02], [-3.38, 5.98, 24.02], [-3.39, 4.76, 25.69], [-1.67, 8.38, 25.68], [-1.69, 7.13, 27.32], [-3.39, 6.01, 27.36], [-3.27, 4.57, 28.73], [-1.76, 8.38, 28.92], [-8.45, 2.12, 7.5], [-0.0, 1.12, 6.97], [-0.0, 4.78, 8.8], [-8.45, 3.61, 8.82], [-8.45, 2.38, 10.52], [-10.14, 1.19, 10.5], [0.0, 0.0, 12.19], [-8.45, 3.59, 12.19], [-8.45, 2.39, 13.88], [0.0, 1.2, 13.88], [0.0, 0.0, 15.57], [-8.45, 3.59, 15.57], [-8.45, 2.39, 17.26], [0.0, 1.2, 17.26], [0.0, 4.78, 18.95], [-8.45, 3.59, 18.95], [-8.45, 2.39, 20.64], [0.0, 1.2, 20.64], [0.0, 0.0, 22.33], [-8.45, 3.59, 22.33], [-8.45, 2.39, 24.02], [0.0, 1.2, 24.02], [-10.13, 0.0, 25.74], [-8.46, 3.59, 25.7], [-8.43, 2.37, 27.36], [-0.01, 1.2, 27.46], [-0.05, 9.48, 29.13], [-8.34, 3.62, 28.98], [-8.45, 6.9, 7.5], [-0.0, 5.9, 6.97], [-0.0, 9.56, 8.8], [-8.45, 8.39, 8.82], [-8.45, 7.16, 10.52], [-10.14, 5.97, 10.5], [0.0, 4.78, 12.19], [-8.45, 8.37, 12.19], [-8.45, 7.17, 13.88], [0.0, 5.98, 13.88], [0.0, 4.78, 15.57], [-8.45, 8.37, 15.57], [-8.45, 7.17, 17.26], [0.0, 5.98, 17.26], [0.0, 9.56, 18.95], [-8.45, 8.37, 18.95], [-8.45, 7.17, 20.64], [0.0, 5.98, 20.64], [0.0, 4.78, 22.33], [-8.45, 8.37, 22.33], [-8.45, 7.17, 24.02], [0.0, 5.98, 24.02], [-10.14, 4.77, 25.7], [-8.45, 8.36, 25.73], [-8.45, 7.18, 27.46], [-10.12, 5.99, 27.4], [-10.11, 4.55, 28.79], [-8.53, 8.27, 29.25], [-3.76, 4.1, 43.43], [-5.54, 0.66, 42.76], [-6.14, 3.27, 42.44], [-6.82, 5.92, 42.49], [-8.69, 2.76, 41.62], [-3.98, 2.38, 41.24], [-4.61, 4.99, 40.97], [-6.38, 1.71, 40.35], [-7.02, 4.37, 40.12], [-2.32, 3.95, 39.77], [-4.18, 0.82, 38.91], [-4.86, 3.45, 38.82], [-5.5, 6.08, 38.62], [-7.36, 2.62, 37.96], [-3.68, 3.7, 36.26], [-5.47, 0.19, 35.69], [-6.18, 2.82, 35.41], [-6.89, 5.43, 35.3], [-8.73, 2.24, 34.54], [-4.03, 1.95, 34.15], [-4.73, 4.52, 33.87], [-6.44, 1.19, 33.33], [-7.12, 3.8, 33.05], [-2.49, 3.53, 32.56], [-4.2, 0.37, 31.86], [-5.04, 2.93, 31.72], [-5.95, 5.5, 31.23], [-7.27, 1.67, 30.78], [-8.83, 8.88, 43.43], [-0.47, 5.44, 42.76], [-1.07, 8.05, 42.44], [-1.75, 1.14, 42.49], [-3.62, 7.54, 41.62], [-9.05, 7.16, 41.24], [-9.68, 0.21, 40.97], [-1.31, 6.5, 40.35], [-1.95, 9.15, 40.12], [-7.39, 8.73, 39.77], [-9.25, 5.6, 38.91], [-9.93, 8.23, 38.82], [-0.43, 1.3, 38.62], [-2.29, 7.4, 37.96], [-8.76, 8.48, 36.26], [-0.51, 4.98, 35.63], [-1.13, 7.61, 35.35], [-1.77, 0.67, 35.21], [-3.66, 7.07, 34.4], [-9.1, 6.68, 34.15], [-9.7, 9.27, 33.82], [-1.32, 6.01, 33.23], [-1.96, 8.61, 32.92], [-7.37, 8.2, 32.73], [-9.35, 4.98, 31.86], [-9.86, 7.65, 31.77], [-0.45, 0.8, 31.3], [-2.49, 6.82, 30.9]], "relaxed_positions_A": [[-5.07, 2.12, 7.5], [-6.76, 1.12, 6.97], [-6.76, 4.78, 8.8], [-5.07, 3.61, 8.82], [-5.07, 2.38, 10.52], [-6.76, 1.19, 10.5], [-6.76, 0.0, 12.19], [-5.07, 3.59, 12.19], [-5.07, 2.39, 13.88], [-6.76, 1.2, 13.88], [-6.76, 0.0, 15.57], [-5.07, 3.59, 15.57], [-5.07, 2.39, 17.26], [-6.76, 1.2, 17.26], [-6.76, 4.78, 18.95], [-5.07, 3.59, 18.95], [-5.07, 2.39, 20.64], [-6.76, 1.2, 20.64], [-6.76, 0.0, 22.33], [-5.07, 3.59, 22.33], [-5.07, 2.39, 24.02], [-6.76, 1.2, 24.02], [-6.76, 9.55, 25.7], [-5.08, 3.58, 25.72], [-5.07, 2.36, 27.38], [-6.77, 1.16, 27.39], [-6.89, 9.55, 29.08], [-4.92, 3.51, 29.11], [-5.07, 6.9, 7.5], [-6.76, 5.9, 6.97], [-6.76, 9.56, 8.8], [-5.07, 8.39, 8.82], [-5.07, 7.16, 10.52], [-6.76, 5.97, 10.5], [-6.76, 4.78, 12.19], [-5.07, 8.37, 12.19], [-5.07, 7.17, 13.88], [-6.76, 5.98, 13.88], [-6.76, 4.78, 15.57], [-5.07, 8.37, 15.57], [-5.07, 7.17, 17.26], [-6.76, 5.98, 17.26], [-6.76, 9.56, 18.95], [-5.07, 8.37, 18.95], [-5.07, 7.17, 20.64], [-6.76, 5.98, 20.64], [-6.76, 4.78, 22.33], [-5.07, 8.37, 22.33], [-5.07, 7.17, 24.02], [-6.76, 5.98, 24.02], [-6.76, 4.79, 25.74], [-5.07, 8.36, 25.71], [-5.08, 7.22, 27.42], [-6.74, 6.0, 27.45], [-6.59, 4.72, 29.06], [-5.17, 8.34, 29.25], [-1.69, 2.12, 7.5], [-3.38, 1.12, 6.97], [-3.38, 4.78, 8.8], [-1.69, 3.61, 8.82], [-1.69, 2.38, 10.52], [-3.38, 1.19, 10.5], [-3.38, 0.0, 12.19], [-1.69, 3.59, 12.19], [-1.69, 2.39, 13.88], [-3.38, 1.2, 13.88], [-3.38, 0.0, 15.57], [-1.69, 3.59, 15.57], [-1.69, 2.39, 17.26], [-3.38, 1.2, 17.26], [-3.38, 4.78, 18.95], [-1.69, 3.59, 18.95], [-1.69, 2.39, 20.64], [-3.38, 1.2, 20.64], [-3.38, 0.0, 22.33], [-1.69, 3.59, 22.33], [-1.69, 2.39, 24.02], [-3.38, 1.2, 24.02], [-3.37, 9.54, 25.69], [-1.69, 3.58, 25.72], [-1.67, 2.39, 27.4], [-3.38, 1.22, 27.36], [-3.53, 9.36, 28.75], [-1.62, 3.49, 29.21], [-1.69, 6.9, 7.5], [-3.38, 5.9, 6.97], [-3.38, 9.56, 8.8], [-1.69, 8.39, 8.82], [-1.69, 7.16, 10.52], [-3.38, 5.97, 10.5], [-3.38, 4.78, 12.19], [-1.69, 8.37, 12.19], [-1.69, 7.17, 13.88], [-3.38, 5.98, 13.88], [-3.38, 4.78, 15.57], [-1.69, 8.37, 15.57], [-1.69, 7.17, 17.26], [-3.38, 5.98, 17.26], [-3.38, 9.56, 18.95], [-1.69, 8.37, 18.95], [-1.69, 7.17, 20.64], [-3.38, 5.98, 20.64], [-3.38, 4.78, 22.33], [-1.69, 8.37, 22.33], [-1.69, 7.17, 24.02], [-3.38, 5.98, 24.02], [-3.39, 4.77, 25.7], [-1.67, 8.38, 25.68], [-1.68, 7.14, 27.32], [-3.38, 6.02, 27.37], [-3.24, 4.59, 28.74], [-1.76, 8.39, 28.92], [-8.45, 2.12, 7.5], [-0.0, 1.12, 6.97], [-0.0, 4.78, 8.8], [-8.45, 3.61, 8.82], [-8.45, 2.38, 10.52], [-10.14, 1.19, 10.5], [0.0, 0.0, 12.19], [-8.45, 3.59, 12.19], [-8.45, 2.39, 13.88], [0.0, 1.2, 13.88], [0.0, 0.0, 15.57], [-8.45, 3.59, 15.57], [-8.45, 2.39, 17.26], [0.0, 1.2, 17.26], [0.0, 4.78, 18.95], [-8.45, 3.59, 18.95], [-8.45, 2.39, 20.64], [0.0, 1.2, 20.64], [0.0, 0.0, 22.33], [-8.45, 3.59, 22.33], [-8.45, 2.39, 24.02], [0.0, 1.2, 24.02], [-10.12, 0.0, 25.74], [-8.45, 3.59, 25.7], [-8.43, 2.37, 27.37], [-0.01, 1.2, 27.46], [-0.06, 9.49, 29.15], [-8.31, 3.6, 29.01], [-8.45, 6.9, 7.5], [-0.0, 5.9, 6.97], [-0.0, 9.56, 8.8], [-8.45, 8.39, 8.82], [-8.45, 7.16, 10.52], [-10.14, 5.97, 10.5], [0.0, 4.78, 12.19], [-8.45, 8.37, 12.19], [-8.45, 7.17, 13.88], [0.0, 5.98, 13.88], [0.0, 4.78, 15.57], [-8.45, 8.37, 15.57], [-8.45, 7.17, 17.26], [0.0, 5.98, 17.26], [0.0, 9.56, 18.95], [-8.45, 8.37, 18.95], [-8.45, 7.17, 20.64], [0.0, 5.98, 20.64], [0.0, 4.78, 22.33], [-8.45, 8.37, 22.33], [-8.45, 7.17, 24.02], [0.0, 5.98, 24.02], [-10.14, 4.77, 25.71], [-8.44, 8.35, 25.74], [-8.44, 7.19, 27.46], [-10.1, 5.99, 27.42], [-10.09, 4.54, 28.84], [-8.55, 8.27, 29.26], [-3.8, 4.06, 43.49], [-5.58, 0.63, 42.82], [-6.19, 3.23, 42.5], [-6.87, 5.89, 42.55], [-8.73, 2.72, 41.68], [-4.02, 2.35, 41.3], [-4.65, 4.96, 41.03], [-6.42, 1.68, 40.41], [-7.06, 4.33, 40.18], [-2.36, 3.91, 39.83], [-4.23, 0.78, 38.97], [-4.9, 3.41, 38.88], [-5.55, 6.04, 38.68], [-7.4, 2.58, 38.02], [-3.73, 3.66, 36.32], [-5.53, 0.18, 35.7], [-6.23, 2.81, 35.45], [-6.93, 5.43, 35.34], [-8.78, 2.23, 34.58], [-4.06, 1.94, 34.16], [-4.77, 4.49, 33.91], [-6.51, 1.18, 33.37], [-7.15, 3.81, 33.08], [-2.53, 3.52, 32.57], [-4.21, 0.33, 31.94], [-5.06, 2.92, 31.74], [-5.97, 5.49, 31.26], [-7.23, 1.64, 30.77], [-8.87, 8.84, 43.49], [-0.51, 5.41, 42.82], [-1.12, 8.02, 42.5], [-1.8, 1.1, 42.55], [-3.66, 7.5, 41.68], [-9.09, 7.13, 41.3], [-9.72, 0.17, 41.03], [-1.35, 6.46, 40.41], [-1.99, 9.11, 40.18], [-7.43, 8.69, 39.83], [-9.3, 5.56, 38.97], [-9.97, 8.19, 38.88], [-0.48, 1.26, 38.68], [-2.33, 7.36, 38.02], [-8.8, 8.44, 36.32], [-0.59, 4.97, 35.67], [-1.16, 7.61, 35.41], [-1.82, 0.65, 35.25], [-3.68, 7.04, 34.48], [-9.13, 6.68, 34.19], [-9.71, 9.25, 33.84], [-1.35, 5.99, 33.27], [-1.97, 8.57, 32.94], [-7.38, 8.19, 32.74], [-9.4, 4.95, 31.9], [-9.86, 7.62, 31.78], [-0.46, 0.8, 31.36], [-2.46, 6.79, 30.87]], "largest_force_eV_per_A": 0.066}, "notes_on_the_results": {"warnings": ["Alone, the slab of BAs has states deep in its gap, as a face that isn't fully reconstructed does. Its bare levels, the dipole and the work may therefore be far from a real surface's, and so may the line-up where the crystals hardly bond."]}, "run_times": ["structure search with the learned potential PET-MAD and D3 (224 atoms): 457 s on 16 vCPUs (AMD EPYC).", "r²SCAN+rVV10 potentials and edges of a bulk crystal in our DFT code (2 atoms): 4 s on 16 vCPUs (AMD EPYC).", "HSE06 band edges of a bulk crystal in our DFT code (2 atoms): 8 s on 16 vCPUs (Intel Xeon).", "r²SCAN+rVV10 relaxation of a slab in our DFT code, 3 runs (56 to 224 atoms): 89 to 466 s each on 16 vCPUs (Intel Xeon).", "r²SCAN+rVV10 single point of a slab in our DFT code (224 atoms): 651 s on 60 vCPUs (Intel Xeon).", "r²SCAN+rVV10 single point of a slab in our DFT code, 2 runs (56 to 168 atoms): 219 to 491 s each on 16 vCPUs (Intel Xeon)."]}